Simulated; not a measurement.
{"material": "Fddd TiSi₂(111) on Fddd RuGa₂(111)", "family": "metals on semiconductors and insulators", "design": {"substrate": "RuGa2", "film": "TiSi2", "fit": 1}, "method": "One abrupt interface between two stoichiometric slabs in vacuum, at 0 K, with the film strained to the substrate. Indices are on the axes of each space group's standard setting. Each crystal was relaxed beforehand in r²SCAN+rVV10 in VASP. The learned potential PET-MAD ranked its faces and endings, and with D3 chose the arrangement, and but for magnetic metals and some other magnets set the film's thinning and inner displacements and each slab's far face, which DFT holds as they are. r²SCAN+rVV10 in our DFT code (PAW, 480 eV, dipole correction) relaxed up to 6 Å on each side of the interface, and the same atoms of each slab alone, for up to three pairs of endings. The values are those of the pair with the highest work of separation less the cost of its two cuts, which is the potential's less what the bare slabs gain in DFT. Band edges are those of the unstrained bulk crystals in HSE06, plus any spin–orbit shift from r²SCAN in VASP, lined up by the atoms' potentials in each slab's middle, and followed to the interface along any field there.", "check_against_measurements": {"summary": "The barriers were compared with published measurements on 249 pairs, whatever face was measured and with a pair's two barriers related by its measured gap, and were 0.45 eV off for electrons and 0.53 for holes (root mean square), with the largest misses on wide gaps. Their differences between two substrates under one metal beat predicting none, though for electrons only narrowly without the gaps of over 5 eV, but those between two metals on one substrate didn't: they were 0.44 eV off against 0.38, though 70% of those measured at 0.2 eV or more had the right sign. The works were compared with those of 62 pairs, mostly from liquid drops on ceramics or glass and then raised by 28% (the median by which the solid metals' calculated surface energies exceed their liquids' measured surface tensions), and were 0.76 J/m² too high on average, most of all on nitrides, SiC and diamond, and their differences were worse than predicting none (1.04 against 0.54 J/m²). The dipole is unchecked. Where two metals' barriers were calculated to differ by 0.65 eV or more, the measured difference was typically a third of that, so a ranking of metals is the calculation's, and may not hold in real contacts. The 25 electron barriers that were calculated at 0.6 eV or less, with 1.5 eV or more for holes, were 0.5 eV too low on average. About a fifth of the library was added after this comparison: most of its magnets, ordered alloys and semimetals, every crystal of over 24 atoms, and those with Pr, Nd or a noble gas. Eleven electron barriers with those metals, seven of them Cr's, were then 0.77 eV off, or 0.43 without Cr on BN, which was 2.2 eV too low. Three more were stopped unfinished.", "properties": {"electron barrier": {"bar": "missed, with an error in a change of substrate of 0.63 eV, against a bar of 0.40 and 1.31 for predicting no change", "least_change_taken_as_resolved": "0.65 eV"}, "hole barrier": {"bar": "missed, with an error in a change of substrate of 0.80 eV, against a bar of 0.40 and 1.71 for predicting no change", "least_change_taken_as_resolved": "0.8 eV"}}, "failed": {"a barrier's change between two metals on one substrate": "an error of 0.44 eV, against a bar of 0.40 and 0.38 for predicting no change", "work of separation": "an error in a change of 1.04 J/m², against a bar of 0.45 and 0.54 for predicting no change"}}, "known_limit": "Against measurements of liquid metals on crystals with a gap, this method's works of separation did worse than predicting no change. They are those of ideal, clean faces, and can be many times the measured ones, above all on diamond, SiC and nitrides.", "warnings": ["Nothing tests how far the two crystals would react in time, or whether this interface could be grown. Other faces, endings or oxygen contents can give very different values."], "caution": "Some of these results are doubtful; see the notes after them.", "substrate": {"formula": "RuGa2", "space_group": "Fddd", "lattice_lengths_A": [4.714, 8.158, 8.668], "face": "(111)", "cells_in_the_ending": 1, "outer_planes_before_relaxing": "Ga, RuGa at 1.1 Å, RuGa at 2.3 Å", "on_the_relaxed_bare_face": "each element's outermost atom lies at a depth of 0.0 Å for Ga and 1.0 Å for Ru", "hse06_gap_eV": 0.59, "r2scan_rvv10_gap_without_spin_orbit_coupling_eV": 0.28, "spin_orbit_coupling_included": true, "bare_ionisation_energy_eV": 4.3, "bare_electron_affinity_eV": 3.71}, "film": {"formula": "TiSi2", "space_group": "Fddd", "lattice_lengths_A": [4.777, 8.226, 8.508], "face": "(111)", "cells_in_the_ending": 1, "outer_planes_before_relaxing": "Si, Si at 0.9 Å, Ti at 1.3 Å, Ti at 2.2 Å (the cut goes through a plane of Si₂, and leaves it partly filled, with Si)", "on_the_relaxed_bare_face": "each element's outermost atom lies at a depth of 0.0 Å for Si and 1.0 Å for Ti", "note": "The lattice lengths are the unstrained crystal's, and the bare levels the strained film's.", "bare_work_function_eV": 4.59}, "fit": "1 cell of TiSi₂(111) on 1 of RuGa₂(111), with [1-10] along [1-10], in 22.6 Å² and 60 atoms; the film is strained by +1.3% and −1.0% in the plane and −0.1% along its normal", "values": {"electron_barrier_eV": 0.57, "hole_barrier_eV": 0.02, "work_of_separation_J_per_m2": 3.6, "shortest_distance_across_A": 2.43, "interface_dipole_eV": 0.31}, "standard_errors": {}, "definitions": {"electron_barrier_eV": "The substrate's conduction edge less the Fermi level.", "hole_barrier_eV": "The Fermi level less the substrate's valence edge.", "work_of_separation_J_per_m2": "The energy to part the interface into two relaxed slabs, with the film still strained.", "shortest_distance_across_A": "The shortest distance between an atom of the substrate and one of the film.", "interface_dipole_eV": "How far joining raises the film's levels against the substrate's, from where a common vacuum level puts them."}, "search": ["the learned potential PET-MAD, with D3's dispersion, relaxed 32 placings, and has a work of separation of 3.92 J/m² for this one", "RuGa₂ ends, before relaxing and in one cell of its face, in Ga, RuGa at 1.1 Å, RuGa at 2.3 Å", "TiSi₂ ends, before relaxing and in one cell of its face, in Si, Si at 0.9 Å, Ti at 1.3 Å, Ti at 2.2 Å (the cut goes through a plane of Si₂, and leaves it partly filled, with Si)"], "other_endings": [], "bonding": "shortest distance across 2.43 Å (Si–Ru, the film's atom first); contacts within 1.17 times their covalent radii and 0.7 Å of both atoms' shortest: Si–Ru 13.3 per nm² at 2.43–2.71 Å, Si–Ga 22.2 per nm² at 2.53–2.70 Å, Ti–Ga 13.3 per nm² at 2.62–2.76 Å", "structure": {"cell_A": [[4.711, 0.0, 0.0], [1.179, 4.791, 0.0], [0.0, 0.0, 50.4]], "symbols": "Ga Ga Ru Ru Ga Ga Ga Ga Ru Ru Ga Ga Ga Ga Ru Ru Ga Ga Ga Ga Ru Ru Ga Ga Ga Ga Ru Ru Ga Ga Ga Ga Ru Ru Ga Ga Si Si Ti Ti Si Si Si Si Ti Ti Si Si Si Si Ti Ti Si Si Si Si Ti Ti Si Si", "substrate_atoms": 36, "positions_from_the_learned_potential_A": [[2.38, 3.11, 7.17], [3.85, 0.53, 7.77], [4.73, 2.87, 8.2], [2.38, 4.74, 9.24], [2.39, 2.15, 9.49], [4.73, 4.22, 10.32], [4.76, 1.66, 10.68], [2.39, 3.62, 11.59], [2.38, 1.07, 11.93], [4.72, 3.03, 12.82], [4.71, 0.5, 13.12], [2.35, 2.46, 14.05], [3.56, 4.7, 14.37], [4.74, 1.87, 15.3], [1.19, 4.13, 15.59], [2.37, 1.3, 16.52], [3.53, 3.55, 16.82], [4.7, 0.72, 17.74], [1.2, 2.96, 18.06], [2.38, 0.13, 18.99], [3.54, 2.39, 19.29], [1.19, 4.35, 20.21], [1.17, 1.81, 20.51], [3.52, 3.77, 21.43], [3.56, 1.22, 21.76], [1.2, 3.18, 22.68], [1.18, 0.65, 22.98], [3.53, 2.6, 23.91], [3.5, 0.07, 24.17], [1.15, 2.04, 25.1], [2.36, 4.28, 25.44], [3.51, 1.43, 26.34], [4.68, 3.67, 26.66], [1.13, 0.9, 27.63], [2.32, 3.16, 27.9], [3.49, 0.24, 28.77], [1.16, 3.64, 43.23], [3.41, 0.79, 42.63], [3.48, 3.27, 42.3], [1.12, 1.32, 41.49], [1.09, 3.85, 40.89], [3.45, 1.92, 40.14], [3.53, 4.45, 39.89], [1.18, 2.44, 38.91], [4.66, 0.24, 38.6], [3.49, 3.09, 37.69], [2.29, 0.85, 37.37], [1.11, 3.7, 36.44], [4.71, 1.44, 36.17], [3.53, 4.3, 35.24], [2.33, 2.05, 34.91], [4.67, 0.13, 34.0], [4.65, 2.68, 33.68], [2.28, 0.74, 32.73], [2.37, 3.26, 32.52], [4.7, 1.32, 31.56], [4.69, 3.85, 31.24], [2.34, 1.98, 30.35], [2.33, 4.54, 30.05], [4.64, 2.5, 29.02]], "relaxed_positions_A": [[2.38, 3.11, 7.17], [3.85, 0.53, 7.77], [4.73, 2.87, 8.2], [2.38, 4.74, 9.24], [2.39, 2.15, 9.49], [4.73, 4.22, 10.32], [4.76, 1.66, 10.68], [2.39, 3.62, 11.59], [2.38, 1.07, 11.93], [4.72, 3.03, 12.82], [4.71, 0.5, 13.12], [2.35, 2.46, 14.05], [3.56, 4.7, 14.37], [4.74, 1.87, 15.3], [1.19, 4.13, 15.59], [2.37, 1.3, 16.52], [3.53, 3.55, 16.82], [4.7, 0.72, 17.74], [1.2, 2.96, 18.06], [2.38, 0.13, 18.99], [3.54, 2.39, 19.29], [1.19, 4.35, 20.21], [1.17, 1.81, 20.51], [3.52, 3.77, 21.43], [3.56, 1.22, 21.76], [1.2, 3.18, 22.68], [1.18, 0.65, 22.98], [3.53, 2.61, 23.91], [3.51, 0.07, 24.19], [1.15, 2.03, 25.11], [2.37, 4.28, 25.45], [3.53, 1.44, 26.37], [4.7, 3.68, 26.67], [1.17, 0.94, 27.63], [2.34, 3.19, 27.91], [3.52, 0.26, 28.79], [1.18, 3.62, 43.3], [3.43, 0.78, 42.7], [3.5, 3.26, 42.37], [1.15, 1.3, 41.56], [1.12, 3.83, 40.96], [3.47, 1.9, 40.21], [3.55, 4.43, 39.96], [1.2, 2.43, 38.98], [4.68, 0.23, 38.67], [3.51, 3.08, 37.76], [2.31, 0.84, 37.44], [1.13, 3.69, 36.5], [4.73, 1.43, 36.24], [3.55, 4.28, 35.3], [2.35, 2.04, 34.98], [4.7, 0.12, 34.06], [4.69, 2.66, 33.72], [2.32, 0.74, 32.79], [2.39, 3.28, 32.55], [4.72, 1.32, 31.6], [4.73, 3.85, 31.28], [2.35, 1.99, 30.38], [2.36, 4.53, 30.06], [4.66, 2.5, 29.04]], "largest_force_eV_per_A": 0.018}, "notes_on_the_results": {"warnings": ["The slab of RuGa₂ carries a field, by which its levels are put 0.26 eV lower at the interface than in its middle. The values are less sure for that.", "Alone, the slab of RuGa₂ has states deep in its gap, as a face that isn't fully reconstructed does. Its bare levels, the dipole and the work may therefore be far from a real surface's, and so may the line-up where the crystals hardly bond."]}, "run_times": ["structure search with the learned potential PET-MAD and D3 (60 atoms): 93 s on 16 vCPUs (Intel Xeon).", "r²SCAN+rVV10 potentials and edges of a bulk crystal in our DFT code (6 atoms): 5 s on 16 vCPUs (AMD EPYC).", "HSE06 band edges of a bulk crystal in our DFT code (6 atoms): 21 s on 16 vCPUs (AMD EPYC).", "r²SCAN+rVV10 relaxation of a slab in our DFT code, 3 runs (24 to 60 atoms): 59 to 240 s each on 16 vCPUs (Intel Xeon).", "r²SCAN+rVV10 single point of a slab in our DFT code, 3 runs (24 to 60 atoms): 28 to 189 s each on 16 vCPUs (AMD EPYC, Intel Xeon)."]}